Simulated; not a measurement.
{"formula": "Fr2RbTaTe4", "space_group": "I-42m", "property": "orbital make-up of the electronic states", "method": {"name": "r²SCAN+rVV10, with Löwdin's projections of the states", "program": "our DFT code", "known_error": "In our tests on 61 crystals, our DFT code and VASP agreed within 0.05 eV on a centre and 1 point on a share nine times in ten, but another choice of orbitals often changes a share by 10 to 60% of itself, and typically moves a centre by 0.1 eV, or by 0.3 for an early metal's d and 0.7 for a metal's p."}, "notes": ["Our DFT code projects the states on free atoms' orbitals, made orthogonal by Löwdin's method, and our own script averages over energy, so counts and shares are approximate.", "A shell's centre is the mean energy of the middle 80% of its filled states, over all its element's atoms, and its marks are the means around their 10% and 90% points. Its count includes its share of the bonds, so a formally empty shell has one too.", "Energies are from the valence-band top, and states are counted down to −17 eV. A shell may have gaps between its marks, so its centre is a mean and needn't be a level. Weight in a distant band can pull a mark far out, and the centre too.", "The shares of the highest filled and the lowest empty state are means over any states that are degenerate with them. Those within 0.3 eV can differ, since a flatter band nearby can outweigh that state.", "The rest of the states lies in shells that aren't named, such as most elements' outer s, or in no orbital, as between the atoms. Most metals' empty p shells aren't projected on, so their neighbours' counts and shares take in part of that weight.", "These states are calculated without spin–orbit coupling, which would split Rb 4p, Ta 5d and Te 5p.", "The remaining notes are on the crystal's structure and ground state.", "Nearly all the compounds of Fr from which the hull is built are copies of like elements' compounds, so a missing competing phase is likelier than usual.", "The gap in r²SCAN+rVV10 is typically 20 to 30% too narrow, by our tests.", "With spin–orbit coupling a gap in r²SCAN+rVV10 is usually too narrow, so it needn't be nearer the real one than the gap without."], "values": {"filled_shells": {"Rb 4p": {"electrons_per_atom": 6.0, "centre_eV": -10.98, "lower_mark_eV": -11.0, "upper_mark_eV": -10.6}, "Ta 5d": {"electrons_per_atom": 3.7, "centre_eV": -1.65, "lower_mark_eV": null, "upper_mark_eV": -1.2}, "Te 5s": {"electrons_per_atom": 1.8, "centre_eV": -9.8, "lower_mark_eV": -10.3, "upper_mark_eV": -8.6}, "Te 5p": {"electrons_per_atom": 4.8, "centre_eV": -1.17, "lower_mark_eV": -2.3, "upper_mark_eV": -0.3}}, "shares_within_0.3_eV_of_the_valence_band_top_percent": {"Te 5p": 95, "Ta 5d": 1, "the rest": 4}, "shares_within_0.3_eV_of_the_conduction_band_bottom_percent": {"Ta 5d": 61, "Te 5p": 14, "Te 5s": 1, "the rest": 23}, "shares_of_the_highest_filled_state_percent": {"Te 5p": 98, "the rest": 2}, "shares_of_the_lowest_empty_state_percent": {"Ta 5d": 64, "Te 5p": 8, "the rest": 28}}, "structure": {"cell": {"a": 9.261, "c": 8.704}, "sites": [["Fr", "4c", 0, 0.5, 0], ["Rb", "2a", 0, 0, 0], ["Ta", "2b", 0, 0, 0.5], ["Te", "8i", 0.1634, 0.1634, 0.3257]], "relaxed_in": "r²SCAN+rVV10", "starting_structure": "a guess, made by putting other elements into another crystal's structure, with its cell estimated from like compounds, by learned potentials and a fit to DFT's volumes"}, "ground_state": {"method": "r²SCAN+rVV10", "program": "our DFT code", "energy_above_hull_meV_per_atom": 13, "magnetic_order": "none"}, "notes_on_the_results": {"notes": ["Part of Ta 5d lies far down, among the s bands, which pull its lower mark down to −5.1 eV, so that isn't given as a value.", "The highest energy at which Rb 4p holds most of the states is −10.93 eV, and the next band begins 0.60 eV above that."]}, "run_times": {"this_property": ["Our DFT code, r²SCAN+rVV10 single point with density of states (8 atoms, 4×4×4 k-mesh, 9×9×9 k-mesh for the density of states): 56 s on 16 vCPUs (Intel Xeon)."]}}